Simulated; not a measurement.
{"formula": "CuRhSnSe4", "space_group": "Imma", "property": "phonon spectrum", "method": {"name": "harmonic phonons by finite displacements in r²SCAN", "program": "The DFT code for the forces and phonopy 4.13 for the interpolation, with our own scripts for the force constants and sums", "known_error": "In our tests of r²SCAN on insulators without moments, the highest optical frequency at Γ, without any longitudinal shift, was typically 1.3% from the measured one (91 crystals) and the entropy at 298 K 1.2% (62), with nine in ten within about 6 and 4%, but one soft polar mode was 30% too low."}, "notes": ["The force constants are from frozen waves at 5 distinct wavevectors, on a superlattice that is at least 15 Å across.", "The LO–TO splitting is from Born charges and ε∞ found by perturbation theory with r²SCAN.", "The sums over the modes are given whether or not the crystal survives to each temperature, and leave out anharmonicity and thermal expansion.", "An instability between the calculated wavevectors could be missed, as could a weak one to a uniform strain.", "The Debye temperature is that of a Debye spectrum with the same mean frequency, and can lie far from the usual one, which rests on the sound waves.", "The dispersion's lines are in the reciprocal axes of the conventional cell, and run from Γ up to the wave that doubles the primitive cell. A point with * is interpolated, which is least sure for the lowest branches, and can make a real mode imaginary. At ζ = 0 the longitudinal modes have their shift for that direction.", "Wavevectors q are in the reciprocal axes of the conventional cell.", "The values leave out spin–orbit coupling.", "The remaining notes are on the crystal's structure and ground state.", "r²SCAN puts Cu's and Ag's filled d levels too high, so such a compound's gap is typically 0.6 to 1.1 eV too narrow, and can close."], "values": {"has_imaginary_modes": false, "highest_frequency_cm-1": 253, "optical_frequencies_at_gamma_cm-1": [62, 68, 78, 83, 87, 89, 97, 97, 102, 119, 128, 136, 148, 155, 158, 159, 160, 165, 171, 172, 177, 181, 182, 182, 196, 198, 200, 201, 205, 212, 213, 217, 226, 229, 236, 237, 242, 244, 252], "frequencies_at_zone_boundary_cm-1": {"q = (0, 1/2, 1/2)": [42, 49, 60, 69, 73, 80, 85, 85, 91, 108, 109, 120, 120, 128, 128, 131, 137, 148, 166, 168, 169, 172, 175, 178, 185, 186, 193, 193, 194, 198, 203, 204, 210, 210, 215, 221, 227, 229, 229, 240, 242, 253], "q = (1/2, 0, 1/2)": [45, 47, 60, 63, 77, 87, 90, 90, 93, 103, 110, 113, 122, 124, 134, 144, 148, 161, 163, 165, 166, 175, 177, 178, 179, 187, 187, 189, 197, 200, 202, 203, 206, 208, 211, 219, 227, 231, 232, 238, 240, 251], "q = (0, 0, 1)": [47, 62, 68, 70, 79, 84, 87, 97, 101, 104, 104, 117, 122, 124, 127, 129, 143, 154, 160, 166, 172, 177, 181, 181, 188, 190, 192, 192, 193, 195, 202, 203, 205, 215, 222, 222, 224, 225, 229, 231, 238, 244], "q = (1/2, 1/2, 0)": [62, 62, 63, 63, 85, 85, 94, 94, 106, 106, 112, 112, 118, 118, 127, 127, 143, 143, 163, 163, 177, 177, 179, 179, 184, 184, 187, 187, 199, 199, 202, 202, 210, 210, 218, 218, 227, 227, 234, 234, 241, 241]}, "dispersion_cm-1": {"(ζ, 0, 0)": {"ζ = 0": [0, 0, 0, 62, 70, 79, 83, 87, 89, 97, 97, 102, 119, 128, 136, 152, 155, 158, 159, 160, 165, 171, 172, 181, 182, 182, 186, 196, 198, 200, 201, 205, 212, 213, 221, 226, 229, 236, 237, 242, 244, 252], "ζ = 1/2*": [43, 52, 59, 77, 82, 83, 87, 91, 93, 101, 104, 106, 111, 139, 140, 141, 142, 161, 166, 168, 168, 171, 171, 177, 179, 186, 189, 191, 192, 200, 202, 205, 205, 210, 212, 221, 230, 231, 233, 236, 238, 248], "ζ = 1": [47, 62, 68, 70, 79, 84, 87, 97, 101, 104, 104, 117, 122, 124, 127, 129, 143, 154, 160, 166, 172, 177, 181, 181, 188, 190, 192, 192, 193, 195, 202, 203, 205, 215, 222, 222, 224, 225, 229, 231, 238, 244]}, "(0, ζ, 0)": {"ζ = 0": [0, 0, 0, 62, 68, 78, 84, 87, 89, 97, 98, 102, 119, 128, 136, 148, 156, 158, 159, 160, 165, 171, 172, 177, 181, 182, 182, 196, 198, 200, 201, 205, 212, 214, 217, 226, 229, 236, 237, 244, 248, 252], "ζ = 1/2*": [40, 57, 61, 73, 76, 80, 82, 88, 91, 101, 102, 119, 119, 123, 128, 136, 142, 149, 162, 168, 169, 175, 175, 177, 185, 185, 191, 193, 194, 197, 202, 206, 208, 215, 215, 223, 226, 229, 237, 238, 241, 248], "ζ = 1": [47, 62, 68, 70, 79, 84, 87, 97, 101, 104, 104, 117, 122, 124, 127, 129, 143, 154, 160, 166, 172, 177, 181, 181, 188, 190, 192, 192, 193, 195, 202, 203, 205, 215, 222, 222, 224, 225, 229, 231, 238, 244]}, "(0, 0, ζ)": {"ζ = 0": [0, 0, 0, 62, 68, 78, 83, 87, 89, 97, 97, 102, 122, 128, 136, 148, 155, 158, 159, 162, 165, 171, 172, 177, 182, 182, 185, 196, 198, 201, 201, 205, 212, 213, 217, 226, 231, 236, 237, 242, 244, 252], "ζ = 1/2*": [36, 40, 64, 65, 66, 81, 86, 90, 93, 95, 96, 108, 121, 125, 138, 145, 146, 157, 160, 168, 173, 174, 175, 178, 179, 184, 194, 194, 195, 199, 200, 203, 209, 215, 217, 218, 232, 232, 232, 237, 241, 250], "ζ = 1": [47, 62, 68, 70, 79, 84, 87, 97, 101, 104, 104, 117, 122, 124, 127, 129, 143, 154, 160, 166, 172, 177, 181, 181, 188, 190, 192, 192, 193, 195, 202, 203, 205, 215, 222, 222, 224, 225, 229, 231, 238, 244]}}, "density_of_states": {"bin_width_cm-1": 20, "percent_of_modes": [0, 1, 3, 7, 12, 7, 7, 6, 14, 14, 13, 12, 4]}, "mean_frequency_cm-1": 158, "mean_frequency_by_element_cm-1": {"Cu": 113, "Rh": 186, "Sn": 137, "Se": 168}, "debye_temperature_of_the_mean_frequency_K": 303, "widest_gap_cm-1": 0, "zero_point_energy_meV_per_atom": 29.4, "vibrational_free_energy_meV_per_atom": {"50 K": 29, "100 K": 25, "200 K": 5, "298 K": -26, "600 K": -163, "1000 K": -405}, "vibrational_entropy_J_per_K_mol_atoms": {"50 K": 3.6, "100 K": 11.8, "200 K": 25.4, "298 K": 34.6, "600 K": 51.5, "1000 K": 64.2}, "isochoric_heat_capacity_J_per_K_mol_atoms": {"50 K": 7.3, "100 K": 16.3, "200 K": 22.2, "298 K": 23.6, "600 K": 24.6, "1000 K": 24.8}, "isochoric_specific_heat_at_298_K_J_per_g_K": 0.275, "mean_on_site_force_constant_N_per_m": {"Cu": 54, "Rh": 231, "Sn": 161, "Se": 143}, "rms_displacement_along_one_axis_at_298_K_Å": {"Cu": 0.114, "Rh": 0.07, "Sn": 0.089, "Se": 0.081}, "rms_displacement_along_one_axis_at_0_K_Å": {"Cu": 0.051, "Rh": 0.033, "Sn": 0.037, "Se": 0.039}, "rms_displacement_by_axis_at_298_K_Å": {"Cu": {"a": 0.121, "b": 0.108, "c": 0.112}, "Rh": {"a": 0.072, "b": 0.069, "c": 0.069}, "Sn": {"a": 0.086, "b": 0.097, "c": 0.085}, "Se": {"a": 0.084, "b": 0.08, "c": 0.08}}}, "structure": {"cell": {"a": 7.577, "b": 7.557, "c": 10.631}, "sites": [["Cu", "4e", 0, 0.25, 0.6197], ["Rh", "4a", 0, 0, 0], ["Sn", "4c", 0.25, 0.25, 0.25], ["Se", "8h", 0, 0.0025, 0.7641], ["Se", "8i", 0.2228, 0.25, 0.9994]], "relaxed_in": "r²SCAN", "starting_structure": "a guess, made by putting other elements into another crystal's structure, and relaxing or resizing it with learned potentials"}, "ground_state": {"method": "r²SCAN", "program": "dft", "energy_above_hull_meV_per_atom": 0, "magnetic_order": "none"}, "notes_on_the_results": {"notes": ["The optical frequencies at Γ are without the shift of the longitudinal modes, which takes none above the highest.", "The zone's boundary is listed only where a wave doubles the cell. The softest mode there has 45% of its kinetic energy on Sn and 45% on Se, and moves the atoms mostly along a. Sn moves furthest.", "The spectrum has no gap wider than 6 cm⁻¹."]}, "run_times": {"this_property": ["r²SCAN single point (14 atoms, 6×6×6 k-mesh): 61 s on 4 vCPUs (Intel Xeon).", "r²SCAN single point, 65 runs: from 24 s (14 atoms, 6×6×6 k-mesh) to 2.9 min (28 atoms, 108 k-points) on 16 vCPUs, summing to 1.8 h.", "r²SCAN DFPT permittivity and Born charges with their ground state (14 atoms, 5×5×5 k-mesh, 7×7×7 k-mesh for the density and further k-points of its own for the field's response): 9.1 min on 16 vCPUs (Intel Xeon).", "phonopy, phonon spectrum and thermal properties from given force constants (14 atoms): 5 s on 4 vCPUs (AMD EPYC).", "phonopy, phonon density of states from given force constants (14 atoms): 3 s on 4 vCPUs (AMD EPYC).", "phonopy, phonon dispersion from given force constants (14 atoms): 1 s on 4 vCPUs (AMD EPYC).", "Together these used 31 vCPU-hours."]}}